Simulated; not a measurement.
{"series": "Adsorption of the monoaminosilanes on Si₀.₅Ge₀.₅(100)-(2×1), with one H on each dimer atom", "what_changes": "the amino group", "about": "These values are gathered from the members' own records, and the series may have further members that aren't given here. A pair of members is compared in the methods that have both. The methods disagree on it if two put it in opposite orders, each by more than any stated margin, and it's otherwise too close to tell if one is within that margin. Signs are counted likewise. A percentage is null where the mean size is within the margin. Agreement between methods doesn't show that they're right.", "quantities": [{"quantity": "adsorption energy, in eV", "methods_and_checks": ["Plane-wave PAW DFT, with one adsorbate in a periodic slab's cell. A learned potential proposed the poses, r²SCAN+rVV10 relaxed the best, and the other functionals took its lowest structure, which they relaxed again on metals and left as it was elsewhere, so another form may be lower in them. Each value is for the lowest structure found in which the adsorbate stays whole, counted from the clean slab and the free adsorbate, and is negative for binding. A member that reacted in every start, or in effect in its lowest structure, is missing. Reactions weren't searched for and no barrier was calculated, so a member with no remark on a lower product may be only metastable too. Members can also differ in their cell, as each one's coverage shows, and unlike surfaces in their slab's thickness and in how fully they're ended."], "members": [{"member": "SiH3(NMe2)", "note": "0.8 per nm²; no bond to the surface; its class is unchecked against measurements", "r²SCAN+rVV10": -0.36, "rev-vdW-DF2": -0.36, "RPBE-D3": -0.34, "HSE06-D3": -0.5, "ωB97M-V": -0.47}, {"member": "SiH3(NEt2)", "note": "0.8 per nm²; no bond to the surface; its class is unchecked against measurements", "r²SCAN+rVV10": -0.46, "rev-vdW-DF2": -0.43, "RPBE-D3": -0.41, "HSE06-D3": -0.61, "ωB97M-V": -0.6}, {"member": "SiH3(NiPr2)", "note": "0.8 per nm²; no bond to the surface; its class is unchecked against measurements", "r²SCAN+rVV10": -0.46, "rev-vdW-DF2": -0.46, "RPBE-D3": -0.44, "HSE06-D3": -0.6, "ωB97M-V": -0.58}, {"member": "SiH3(NSi2H6)", "note": "0.8 per nm²; no bond to the surface; its class is unchecked against measurements", "r²SCAN+rVV10": -0.44, "rev-vdW-DF2": -0.44, "RPBE-D3": -0.43, "HSE06-D3": -0.66, "ωB97M-V": -0.59}], "agreement": {"margin": 0.05, "all methods": {"on_each_member's_sign": {"agree": 4, "disagree": 0}, "on_each_pair's_order": {"agree": 3, "disagree": 0, "too_close_to_tell": 3}}, "rev-vdW-DF2 against r²SCAN+rVV10": {"on_each_member's_sign": {"agree": 4, "disagree": 0}, "on_each_pair's_order": {"agree": 3, "disagree": 0, "too_close_to_tell": 3}, "mean_difference": 0.0075, "mean_absolute_difference_as_percent_of_the_mean_size": 1.7, "mean_absolute_difference_in_changes_between_members_as_percent_of_their_mean_size": 28.1}, "RPBE-D3 against r²SCAN+rVV10": {"on_each_member's_sign": {"agree": 4, "disagree": 0}, "on_each_pair's_order": {"agree": 3, "disagree": 0, "too_close_to_tell": 3}, "mean_difference": 0.025, "mean_absolute_difference_as_percent_of_the_mean_size": 5.8, "mean_absolute_difference_in_changes_between_members_as_percent_of_their_mean_size": 37.5}, "HSE06-D3 against r²SCAN+rVV10": {"on_each_member's_sign": {"agree": 4, "disagree": 0}, "on_each_pair's_order": {"agree": 3, "disagree": 0, "too_close_to_tell": 3}, "mean_difference": -0.162, "mean_absolute_difference_as_percent_of_the_mean_size": 37.8, "mean_absolute_difference_in_changes_between_members_as_percent_of_their_mean_size": 78.1}, "ωB97M-V against r²SCAN+rVV10": {"on_each_member's_sign": {"agree": 4, "disagree": 0}, "on_each_pair's_order": {"agree": 3, "disagree": 0, "too_close_to_tell": 3}, "mean_difference": -0.13, "mean_absolute_difference_as_percent_of_the_mean_size": 30.2, "mean_absolute_difference_in_changes_between_members_as_percent_of_their_mean_size": 43.7}}}]}